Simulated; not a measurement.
{"property": "wetting of a surface by a metal: the energies of its first pseudomorphic layers", "metal": "Al", "substrate": "Au(111)", "series": ["Whole layers on Au(111), by the metal", "Whole layers of Al, by the substrate"], "slab": "The slab was cut from the bulk crystal, and its lowest 2 atoms are held. Its cell has 8 atoms.", "method": "Plane-wave PAW DFT, with a dipole correction, a 17×17 k-mesh and 0.15 eV of Gaussian smearing, from which the energies are extrapolated to none. r²SCAN+rVV10 (cutoff 450 eV) chose the structures. PBEsol (420 eV), rev-vdW-DF2 (420 eV) and RPBE (420 eV) relaxed those again wherever they give a value, with no wider search. Each of these has its own lattice constant. In the DFT code each final energy had a search for lower electronic states with collinear spins, which doesn't try every magnetic order. There is no spin–orbit, zero-point or thermal term, and no vibrations were calculated. The free atom is in each method's lowest state, which needn't be the real atom's.", "search": "Each layer has one atom in the face's smallest cell. It was relaxed from each deep hollow of the best stack so far. Each method then relaxed the best again from a shifted start with no symmetry, while the other places may be saddles. The buried layer began as the first, with its atom and the substrate's top one swapped. The face's smallest cell allows nothing with a longer period, such as a slightly denser or looser layer, a dislocation, a ripple, or an alloy or antiferromagnetic order within a layer, any of which could lie lower. The clean face is unreconstructed too, which favours wetting where the real one reconstructs.", "definitions": "A layer's energy is the best stack's with it less the best without it, for each atom, over the unstrained bulk metal. If the first is negative, a whole layer is lower than large islands on this bare surface, so the metal wets it in equilibrium. If it's positive, this pseudomorphic layer alone doesn't wet.", "known_errors": "This method missed our own mark against measurements. In r²SCAN+rVV10 the first layer's sign gave the observed growth in 29 of 35 pairs, and wrongly said 'wets' in 1 and 'does not wet' in 5, while guessing that metals alone are wetted gets 29. Most of the latter misses are cobalt's. Real growth needn't be in equilibrium, and no nitride or carbide was among those pairs. On twelve of their own faces, metals' layers, which should be zero, were within 0.04 eV of it (about 1% of their cohesive energies). The smallest cell can hold a layer that isn't stable. Growing a stack layer by layer can miss a lower one. ", "layers'_energies_over_the_bulk_metal_eV": {"layer 1": {"r²SCAN+rVV10": -0.29, "PBEsol": -0.32, "rev-vdW-DF2": -0.3, "RPBE": -0.16}, "layer 2": {"r²SCAN+rVV10": -0.09, "PBEsol": -0.09, "rev-vdW-DF2": -0.09, "RPBE": -0.09}, "layer 3": {"r²SCAN+rVV10": 0.05, "PBEsol": 0.05, "rev-vdW-DF2": 0.04, "RPBE": 0.03}}, "agreement_on_the_sign": {"layer 1": "all 4 methods agree", "layer 2": "all 4 methods agree", "layer 3": "too close to tell, as a value is within 0.04 eV of zero"}, "first_layer's_change_of_the_surface_energy_J_per_m2": {"r²SCAN+rVV10": -0.65, "PBEsol": -0.71, "rev-vdW-DF2": -0.66, "RPBE": -0.33}, "first_layer's_binding_against_free_atoms_eV": {"r²SCAN+rVV10": 4.03, "PBEsol": 4.13, "rev-vdW-DF2": 3.65, "RPBE": 3.31}, "first_layer_buried_under_the_substrate's_top_layer_over_lying_on_it_eV": {"r²SCAN+rVV10": -0.26, "PBEsol": -0.33, "rev-vdW-DF2": -0.31, "RPBE": -0.45}, "free_atom's_unpaired_electrons": {"r²SCAN+rVV10": 1.0, "PBEsol": 1.0, "rev-vdW-DF2": 1.0, "RPBE": 1.0}, "bulk_metal_cohesive_energy_eV": {"r²SCAN+rVV10": 3.74, "PBEsol": 3.81, "rev-vdW-DF2": 3.35, "RPBE": 3.16}, "in_r²SCAN+rVV10": {"surface_cell_ang": [[2.9, 0.0], [1.45, 2.511]], "bulk_metal": "fcc, with a = 3.990 Å", "principal_strains_of_the_layers_percent": {"against its own fcc (111)": [2.8, 2.8]}, "clean_slab": {"work_function_eV": 5.26}, "with 1 layer": {"neighbours_beneath_from_the_first_layer_up": ["3 Au at 2.74 Å, and straight above Au at a depth of 7.01 Å"], "top_layer's_other_places_over_this_one_eV": {"3 Au at 2.74 Å, and straight above Au at a depth of 4.63 Å": 0.0}, "bader_charges_from_the_first_layer_up_e": [0.66], "Hirshfeld_moments_from_the_first_layer_up_muB": [0.0], "work_function_eV": 4.38, "atoms_ang": ["Au 1.450 0.837 2.000", "Au 2.900 1.674 4.368", "Au 0.000 0.003 6.728", "Au 1.450 0.843 9.100", "Au 2.900 1.684 11.474", "Au 0.000 0.013 13.844", "Au 1.450 0.854 16.229", "Au 2.900 1.693 18.681", "Al 4.349 2.530 20.850"]}, "with 2 layers": {"neighbours_beneath_from_the_first_layer_up": ["3 Au at 2.66 Å, and straight above Au at a depth of 6.87 Å", "3 Al at 2.82 Å, and straight above Au at a depth of 6.76 Å"], "top_layer's_other_places_over_this_one_eV": {"3 Al at 2.82 Å, and straight above Au at a depth of 4.36 Å": 0.09}, "bader_charges_from_the_first_layer_up_e": [0.91, 0.0], "Hirshfeld_moments_from_the_first_layer_up_muB": [0.0, 0.0], "work_function_eV": 4.13, "atoms_ang": ["Au 1.450 0.837 2.000", "Au 2.900 1.674 4.368", "Au 0.000 -0.001 6.727", "Au 1.450 0.834 9.097", "Au 2.901 1.669 11.467", "Au 0.002 -0.007 13.837", "Au 1.452 0.829 16.223", "Au 2.902 1.665 18.648", "Al 4.352 2.502 20.710", "Al 5.802 3.339 22.983"]}, "with 3 layers": {"neighbours_beneath_from_the_first_layer_up": ["1 Au at 2.64 Å and 2 Au at 2.65 Å, and straight above Au at a depth of 6.86 Å", "2 Al at 2.76 Å and 1 Al at 2.77 Å, and straight above Au at a depth of 6.67 Å", "3 Al at 2.81 Å, and straight above Au at a depth of 6.50 Å"], "top_layer's_other_places_over_this_one_eV": {"3 Al at 2.82 Å, and straight above Al at a depth of 4.48 Å": 0.07}, "bader_charges_from_the_first_layer_up_e": [0.93, -0.02, 0.01], "Hirshfeld_moments_from_the_first_layer_up_muB": [0.0, 0.0, 0.0], "work_function_eV": 4.06, "atoms_ang": ["Au 1.450 0.837 2.000", "Au 2.900 1.674 4.368", "Au -0.007 -0.003 6.730", "Au 1.434 0.832 9.103", "Au 2.877 1.666 11.476", "Au -0.027 -0.009 13.852", "Au 1.420 0.827 16.237", "Au 2.870 1.665 18.658", "Al 4.321 2.502 20.707", "Al 5.771 3.340 22.907", "Al 7.222 4.176 25.159"]}, "with the buried layer": {"top_atoms_ang": ["Au 0.000 -0.012 13.860", "Au 1.450 0.823 16.267", "Al 2.900 1.660 18.313", "Au 4.349 2.496 20.368"]}}, "run_times": ["r²SCAN+rVV10 relaxation of a bulk metal in the DFT code, 2 runs (1 atoms): 7 to 8 s each on 8 vCPUs (AMD EPYC).", "r²SCAN+rVV10 relaxation of a clean slab (8 atoms): 70 s on 16 vCPUs (AMD EPYC).", "r²SCAN+rVV10 relaxation of whole layers, with the search for lower states, in the DFT code, 8 runs (9 to 11 atoms): 127 to 278 s each on 8 vCPUs (AMD EPYC).", "r²SCAN+rVV10 relaxation of whole layers from a shifted start, with no symmetry, in the DFT code, 4 runs (9 to 11 atoms): 44 to 85 s each on 8 vCPUs (AMD EPYC).", "PBEsol relaxation of a bulk metal in the DFT code, 2 runs (1 atoms): 5 to 7 s each on 8 vCPUs (AMD EPYC).", "PBEsol relaxation of a clean slab (8 atoms): 6 s on 16 vCPUs (AMD EPYC).", "PBEsol relaxation of whole layers, with the search for lower states, in the DFT code, 4 runs (9 to 11 atoms): 82 to 129 s each on 8 vCPUs (AMD EPYC).", "PBEsol relaxation of whole layers from a shifted start, with no symmetry, in the DFT code, 4 runs (9 to 11 atoms): 42 to 82 s each on 8 vCPUs (AMD EPYC, Intel Xeon).", "rev-vdW-DF2 relaxation of a bulk metal in the DFT code, 2 runs (1 atoms): 6 to 7 s each on 8 vCPUs (AMD EPYC).", "rev-vdW-DF2 relaxation of a clean slab (8 atoms): 6 s on 16 vCPUs (AMD EPYC).", "rev-vdW-DF2 relaxation of whole layers, with the search for lower states, in the DFT code, 4 runs (9 to 11 atoms): 77 to 128 s each on 8 vCPUs (AMD EPYC).", "rev-vdW-DF2 relaxation of whole layers from a shifted start, with no symmetry, in the DFT code, 4 runs (9 to 11 atoms): 32 to 46 s each on 8 vCPUs (AMD EPYC).", "RPBE relaxation of a bulk metal in the DFT code, 2 runs (1 atoms): 6 to 7 s each on 8 vCPUs (AMD EPYC).", "RPBE relaxation of a clean slab (8 atoms): 7 s on 16 vCPUs (AMD EPYC).", "RPBE relaxation of whole layers, with the search for lower states, in the DFT code, 4 runs (9 to 11 atoms): 50 to 138 s each on 8 vCPUs (AMD EPYC).", "RPBE relaxation of whole layers from a shifted start, with no symmetry, in the DFT code, 4 runs (9 to 11 atoms): 31 to 138 s each on 8 vCPUs (AMD EPYC, Intel Xeon).", "r²SCAN+rVV10 single point of a clean slab, with the search for lower states, in the DFT code (8 atoms): 63 s on 16 vCPUs (AMD EPYC).", "r²SCAN+rVV10 states of a free atom in the DFT code (1 atoms): 222 s on 8 vCPUs (AMD EPYC).", "PBEsol single point of a clean slab, with the search for lower states, in the DFT code (8 atoms): 35 s on 16 vCPUs (AMD EPYC).", "PBEsol states of a free atom in the DFT code (1 atoms): 65 s on 8 vCPUs (AMD EPYC).", "rev-vdW-DF2 single point of a clean slab, with the search for lower states, in the DFT code (8 atoms): 36 s on 16 vCPUs (AMD EPYC).", "rev-vdW-DF2 states of a free atom in the DFT code (1 atoms): 147 s on 8 vCPUs (AMD EPYC).", "RPBE single point of a clean slab, with the search for lower states, in the DFT code (8 atoms): 32 s on 16 vCPUs (AMD EPYC).", "RPBE states of a free atom in the DFT code (1 atoms): 41 s on 8 vCPUs (AMD EPYC)."]}